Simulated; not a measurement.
{"series": "Adsorption of the fluorocarbons on amorphous SiO₂ with 4.1 Si–CH₃ per nm²", "what_changes": "the carbon frame", "about": "These values are gathered from the members' own records, and the series may have further members that aren't given here. A pair of members is compared in the methods that have both. The methods disagree on it if two put it in opposite orders, each by more than any stated margin, and it's otherwise too close to tell if one is within that margin. Signs are counted likewise. A percentage is null where the mean size is within the margin. Agreement between methods doesn't show that they're right.", "quantities": [{"quantity": "adsorption energy, in eV", "methods_and_checks": ["Plane-wave PAW DFT, with one adsorbate in a periodic slab's cell. A learned potential proposed the poses, r²SCAN+rVV10 relaxed the best, and the other functionals took its lowest structure, which they relaxed again on metals and left as it was elsewhere, so another form may be lower in them. Each value is for the lowest structure found in which the adsorbate stays whole, counted from the clean slab and the free adsorbate, and is negative for binding. A member that reacted in every start, or in effect in its lowest structure, is missing. Reactions weren't searched for and no barrier was calculated, so a member with no remark on a lower product may be only metastable too. Members can also differ in their cell, as each one's coverage shows, and unlike surfaces in their slab's thickness and in how fully they're ended."], "members": [{"member": "CF4", "note": "0.7 per nm²; no bond to the surface, reaching below the outermost atoms; its class is unchecked against measurements", "r²SCAN+rVV10": -0.33, "rev-vdW-DF2": -0.27, "RPBE-D3": -0.22, "HSE06-D3": -0.25, "ωB97M-V": -0.33}, {"member": "C4F6", "note": "0.7 per nm²; no bond to the surface, reaching below the outermost atoms; the search also met a lower product of a reaction, at -3.21 eV in r²SCAN+rVV10; its class is unchecked against measurements", "r²SCAN+rVV10": -0.64, "rev-vdW-DF2": -0.48, "RPBE-D3": -0.34, "HSE06-D3": -0.51, "ωB97M-V": -0.69}, {"member": "C4F8", "note": "0.7 per nm²; no bond to the surface; its class is unchecked against measurements", "r²SCAN+rVV10": -0.4, "rev-vdW-DF2": -0.28, "RPBE-D3": -0.22, "HSE06-D3": -0.28, "ωB97M-V": -0.4}], "agreement": {"margin": 0.05, "all methods": {"on_each_member's_sign": {"agree": 3, "disagree": 0}, "on_each_pair's_order": {"agree": 2, "disagree": 0, "too_close_to_tell": 1}}, "rev-vdW-DF2 against r²SCAN+rVV10": {"on_each_member's_sign": {"agree": 3, "disagree": 0}, "on_each_pair's_order": {"agree": 2, "disagree": 0, "too_close_to_tell": 1}, "mean_difference": 0.113, "mean_absolute_difference_as_percent_of_the_mean_size": 24.8, "mean_absolute_difference_in_changes_between_members_as_percent_of_their_mean_size": 32.3}, "RPBE-D3 against r²SCAN+rVV10": {"on_each_member's_sign": {"agree": 3, "disagree": 0}, "on_each_pair's_order": {"agree": 2, "disagree": 0, "too_close_to_tell": 1}, "mean_difference": 0.197, "mean_absolute_difference_as_percent_of_the_mean_size": 43.1, "mean_absolute_difference_in_changes_between_members_as_percent_of_their_mean_size": 61.3}, "HSE06-D3 against r²SCAN+rVV10": {"on_each_member's_sign": {"agree": 3, "disagree": 0}, "on_each_pair's_order": {"agree": 2, "disagree": 0, "too_close_to_tell": 1}, "mean_difference": 0.11, "mean_absolute_difference_as_percent_of_the_mean_size": 24.1, "mean_absolute_difference_in_changes_between_members_as_percent_of_their_mean_size": 16.1}, "ωB97M-V against r²SCAN+rVV10": {"on_each_member's_sign": {"agree": 3, "disagree": 0}, "on_each_pair's_order": {"agree": 3, "disagree": 0}, "mean_difference": -0.0167, "mean_absolute_difference_as_percent_of_the_mean_size": 3.6, "mean_absolute_difference_in_changes_between_members_as_percent_of_their_mean_size": 16.1}}}]}